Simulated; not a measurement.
{"material": "R-3m Sb(0001) on I4/mmm Sr₃Ti₂O₇(001)", "family": "metals on semiconductors and insulators", "design": {"substrate": "Sr3Ti2O7", "film": "Sb", "fit": 1}, "method": "One abrupt interface between two stoichiometric slabs in vacuum, at 0 K, with the film strained to the substrate. Indices are on the axes of each space group's standard setting. Each crystal was relaxed beforehand in r²SCAN+rVV10 in VASP. The learned potential PET-MAD ranked its faces and endings, and with D3 chose the arrangement, and but for magnetic metals and some other magnets set the film's thinning and inner displacements and each slab's far face, which DFT holds as they are. r²SCAN+rVV10 in our DFT code (PAW, 480 eV, dipole correction) relaxed up to 6 Å on each side of the interface, and the same atoms of each slab alone, for up to three pairs of endings. The values are those of the pair with the highest work of separation less the cost of its two cuts, which is the potential's less what the bare slabs gain in DFT. Band edges are those of the unstrained bulk crystals in HSE06, plus any spin–orbit shift from r²SCAN in VASP, lined up by the atoms' potentials in each slab's middle, and followed to the interface along any field there.", "check_against_measurements": {"summary": "The barriers were compared with published measurements on 249 pairs, whatever face was measured and with a pair's two barriers related by its measured gap, and were 0.45 eV off for electrons and 0.53 for holes (root mean square), with the largest misses on wide gaps. Their differences between two substrates under one metal beat predicting none, though for electrons only narrowly without the gaps of over 5 eV, but those between two metals on one substrate didn't: they were 0.44 eV off against 0.38, though 70% of those measured at 0.2 eV or more had the right sign. The works were compared with those of 62 pairs, mostly from liquid drops on ceramics or glass and then raised by 28% (the median by which the solid metals' calculated surface energies exceed their liquids' measured surface tensions), and were 0.76 J/m² too high on average, most of all on nitrides, SiC and diamond, and their differences were worse than predicting none (1.04 against 0.54 J/m²). The dipole is unchecked. Where two metals' barriers were calculated to differ by 0.65 eV or more, the measured difference was typically a third of that, so a ranking of metals is the calculation's, and may not hold in real contacts. The 25 electron barriers that were calculated at 0.6 eV or less, with 1.5 eV or more for holes, were 0.5 eV too low on average. About a fifth of the library was added after this comparison: most of its magnets, ordered alloys and semimetals, every crystal of over 24 atoms, and those with Pr, Nd or a noble gas. Eleven electron barriers with those metals, seven of them Cr's, were then 0.77 eV off, or 0.43 without Cr on BN, which was 2.2 eV too low. Three more were stopped unfinished.", "properties": {"electron barrier": {"bar": "missed, with an error in a change of substrate of 0.63 eV, against a bar of 0.40 and 1.31 for predicting no change", "least_change_taken_as_resolved": "0.65 eV"}, "hole barrier": {"bar": "missed, with an error in a change of substrate of 0.80 eV, against a bar of 0.40 and 1.71 for predicting no change", "least_change_taken_as_resolved": "0.8 eV"}}, "failed": {"a barrier's change between two metals on one substrate": "an error of 0.44 eV, against a bar of 0.40 and 0.38 for predicting no change", "work of separation": "an error in a change of 1.04 J/m², against a bar of 0.45 and 0.54 for predicting no change"}}, "known_limit": "Against measurements of liquid metals on crystals with a gap, this method's works of separation did worse than predicting no change. They are those of ideal, clean faces, and can be many times the measured ones, above all on diamond, SiC and nitrides. Our DFT code often warns that a k-mesh, which is shifted off Γ, lacks the crystal's symmetry. For 107 bulk crystals with that warning, the HSE06 gaps were within 0.1 eV of VASP's. Its effect on the slabs is untested.", "warnings": ["Nothing tests how far the two crystals would react in time, or whether this interface could be grown. Other faces, endings or oxygen contents can give very different values."], "caution": "Some of these results are doubtful; see the notes after them.", "substrate": {"formula": "Sr3Ti2O7", "space_group": "I4/mmm", "lattice_lengths_A": [3.896, 3.896, 20.329], "face": "(001)", "cells_in_the_ending": 1, "outer_planes_before_relaxing": "SrO, TiO₂ at 2.0 Å", "on_the_relaxed_bare_face": "each element's outermost atom lies at a depth of 0.0 Å for O, 0.2 Å for Sr and 1.9 Å for Ti", "hse06_gap_eV": 3.45, "r2scan_rvv10_gap_without_spin_orbit_coupling_eV": 2.35, "spin_orbit_coupling_included": true, "bare_ionisation_energy_eV": 4.76, "bare_electron_affinity_eV": 1.3}, "film": {"formula": "Sb", "space_group": "R-3m", "lattice_lengths_A": [4.33, 4.33, 11.337], "face": "(0001)", "cells_in_the_ending": 1, "outer_planes_before_relaxing": "Sb, Sb at 1.5 Å", "note": "The lattice lengths are the unstrained crystal's, and the bare levels the strained film's.", "bare_work_function_eV": 4.58}, "fit": "7 cells of Sb(0001) on 8 of Sr₃Ti₂O₇(001), with [10-10] along [010], in 121.4 Å² and 248 atoms; the film is strained by +3.9% and +2.8% in the plane and −4.6% along its normal", "values": {"electron_barrier_eV": 2.62, "hole_barrier_eV": 0.83, "work_of_separation_J_per_m2": 0.34, "shortest_distance_across_A": 3.47, "interface_dipole_eV": 0.65}, "standard_errors": {}, "definitions": {"electron_barrier_eV": "The substrate's conduction edge less the Fermi level.", "hole_barrier_eV": "The Fermi level less the substrate's valence edge.", "work_of_separation_J_per_m2": "The energy to part the interface into two relaxed slabs, with the film still strained.", "shortest_distance_across_A": "The shortest distance between an atom of the substrate and one of the film.", "interface_dipole_eV": "How far joining raises the film's levels against the substrate's, from where a common vacuum level puts them."}, "search": ["the learned potential PET-MAD, with D3's dispersion, relaxed 32 placings, and has a work of separation of 0.52 J/m² for this one", "Sr₃Ti₂O₇ ends, before relaxing and in one cell of its face, in SrO, TiO₂ at 2.0 Å", "Sb ends, before relaxing and in one cell of its face, in Sb, Sb at 1.5 Å"], "other_endings": [], "bonding": "shortest distance across 3.47 Å (Sb–Sr, the film's atom first); contacts within 1.17 times their covalent radii and 0.7 Å of both atoms' shortest: Sb–Sr 5.8 per nm² at 3.47–3.77 Å", "structure": {"cell_A": [[-7.792, 0.0, 0.0], [-3.896, -15.584, 0.0], [0.0, 0.0, 48.0]], "symbols": "O Sr Ti O O Sr O O O Ti Sr O O Sr Ti O O Sr O O O Ti Sr O O Sr Ti O O Sr O O O Ti Sr O O Sr Ti O O Sr O O O Ti Sr O O Sr Ti O O Sr O O O Ti Sr O O Sr Ti O O Sr O O O Ti Sr O O Sr Ti O O Sr O O O Ti Sr O O Sr Ti O O Sr O O O Ti Sr O O Sr Ti O O Sr O O O Ti Sr O O Sr Ti O O Sr O O O Ti Sr O O Sr Ti O O Sr O O O Ti Sr O O Sr Ti O O Sr O O O Ti Sr O O Sr Ti O O Sr O O O Ti Sr O O Sr Ti O O Sr O O O Ti Sr O O Sr Ti O O Sr O O O Ti Sr O O Sr Ti O O Sr O O O Ti Sr O Sb Sb Sb Sb Sb Sb Sb Sb Sb Sb Sb Sb Sb Sb Sb Sb Sb Sb Sb Sb Sb Sb Sb Sb Sb Sb Sb Sb Sb Sb Sb Sb Sb Sb Sb Sb Sb Sb Sb Sb Sb Sb Sb Sb Sb Sb Sb Sb Sb Sb Sb Sb Sb Sb Sb Sb", "substrate_atoms": 192, "positions_from_the_learned_potential_A": [[-3.9, -7.8, 7.23], [-5.84, -9.74, 7.43], [-7.79, -11.69, 9.13], [-3.9, -9.74, 9.17], [-5.85, -7.79, 9.17], [-5.84, -9.74, 11.16], [-7.79, -11.69, 11.14], [-7.79, -9.74, 13.08], [-5.84, -11.69, 13.08], [-7.79, -11.69, 13.11], [-5.84, -9.74, 14.88], [-7.79, -11.69, 15.07], [-5.84, -9.74, 17.35], [-7.79, -11.69, 17.54], [-5.84, -9.74, 19.31], [-5.84, -7.79, 19.34], [-3.9, -9.74, 19.34], [-7.79, -11.69, 21.29], [-5.84, -9.74, 21.26], [-5.84, -11.69, 23.23], [-7.79, -9.74, 23.22], [-5.85, -9.74, 23.3], [-7.8, -11.69, 25.02], [-5.85, -9.74, 25.17], [-3.9, -3.9, 7.23], [-5.84, -5.84, 7.43], [-7.79, -7.79, 9.13], [-3.9, -5.85, 9.17], [-5.85, -3.9, 9.17], [-5.84, -5.84, 11.16], [-7.79, -7.79, 11.14], [-7.79, -5.84, 13.08], [-5.84, -7.79, 13.08], [-7.79, -7.79, 13.11], [-5.84, -5.84, 14.88], [-7.79, -7.79, 15.07], [-5.84, -5.84, 17.35], [-7.79, -7.79, 17.54], [-5.84, -5.84, 19.31], [-5.84, -3.9, 19.34], [-3.9, -5.84, 19.34], [-7.8, -7.79, 21.29], [-5.84, -5.84, 21.26], [-5.83, -7.79, 23.24], [-7.79, -5.85, 23.24], [-5.86, -5.84, 23.3], [-7.81, -7.79, 25.03], [-5.84, -5.84, 25.17], [-3.9, -0.0, 7.23], [-5.84, -1.94, 7.43], [-7.79, -3.89, 9.13], [-3.9, -1.95, 9.17], [-5.85, -0.0, 9.17], [-5.84, -1.95, 11.16], [-7.79, -3.9, 11.14], [-7.79, -1.95, 13.08], [-5.84, -3.9, 13.08], [-7.79, -3.9, 13.11], [-5.84, -1.95, 14.88], [-7.79, -3.9, 15.07], [-5.84, -1.95, 17.35], [-7.79, -3.9, 17.54], [-5.84, -1.95, 19.31], [-5.84, -0.0, 19.34], [-3.9, -1.95, 19.34], [-7.8, -3.9, 21.29], [-5.84, -1.95, 21.26], [-5.84, -3.89, 23.24], [-7.79, -1.95, 23.24], [-5.86, -1.95, 23.3], [-7.8, -3.9, 25.04], [-5.84, -1.94, 25.18], [-7.8, -7.8, 7.23], [-9.73, -9.74, 7.43], [-3.89, -11.69, 9.13], [-7.79, -9.74, 9.17], [-1.95, -7.79, 9.17], [-9.74, -9.74, 11.16], [-3.9, -11.69, 11.14], [-3.9, -9.74, 13.08], [-9.74, -11.69, 13.08], [-3.9, -11.69, 13.11], [-9.74, -9.74, 14.88], [-3.9, -11.69, 15.07], [-9.74, -9.74, 17.35], [-3.9, -11.69, 17.54], [-9.74, -9.74, 19.31], [-1.95, -7.79, 19.34], [-7.79, -9.74, 19.34], [-3.9, -11.69, 21.29], [-9.74, -9.74, 21.26], [-9.74, -11.69, 23.24], [-3.89, -9.74, 23.25], [-9.75, -9.74, 23.3], [-3.91, -11.69, 25.05], [-9.72, -9.74, 25.17], [-7.8, -3.9, 7.23], [-1.94, -5.84, 7.43], [-3.89, -7.79, 9.13], [-7.79, -5.85, 9.17], [-1.95, -3.9, 9.17], [-1.94, -5.84, 11.16], [-3.9, -7.79, 11.14], [-3.9, -5.84, 13.08], [-9.74, -7.79, 13.08], [-3.9, -7.79, 13.11], [-1.95, -5.84, 14.88], [-3.9, -7.79, 15.07], [-1.95, -5.84, 17.35], [-3.9, -7.79, 17.54], [-1.95, -5.84, 19.31], [-1.95, -3.9, 19.34], [-7.79, -5.84, 19.34], [-3.9, -7.79, 21.29], [-1.95, -5.84, 21.26], [-1.95, -7.79, 23.24], [-3.89, -5.84, 23.24], [-1.96, -5.84, 23.3], [-3.91, -7.79, 25.05], [-1.94, -5.85, 25.17], [-0.0, -0.0, 7.23], [-1.94, -1.94, 7.43], [-3.89, -3.89, 9.13], [-7.79, -1.95, 9.17], [-1.95, -0.0, 9.17], [-1.94, -1.95, 11.16], [-3.9, -3.9, 11.14], [-3.9, -1.95, 13.08], [-1.95, -3.9, 13.08], [-3.9, -3.9, 13.11], [-1.95, -1.95, 14.88], [-3.9, -3.9, 15.07], [-1.95, -1.95, 17.35], [-3.9, -3.9, 17.54], [-1.95, -1.95, 19.31], [-1.95, -0.0, 19.34], [-7.79, -1.95, 19.34], [-3.9, -3.9, 21.29], [-1.94, -1.95, 21.26], [-1.94, -3.89, 23.24], [-3.89, -1.95, 23.23], [-1.96, -1.95, 23.3], [-3.91, -3.89, 25.04], [-1.94, -1.94, 25.17], [-3.9, -11.69, 7.23], [-5.84, -13.63, 7.43], [-7.79, -15.58, 9.13], [-3.9, -13.64, 9.17], [-5.85, -11.69, 9.17], [-5.84, -13.63, 11.16], [-3.9, -0.0, 11.14], [-7.79, -13.64, 13.08], [-5.84, -15.58, 13.08], [-3.9, 0.0, 13.11], [-5.84, -13.64, 14.88], [-7.79, -15.58, 15.07], [-5.84, -13.64, 17.35], [-3.9, 0.0, 17.54], [-5.84, -13.64, 19.31], [-5.84, -11.69, 19.34], [-3.9, -13.64, 19.34], [-7.8, -15.58, 21.29], [-5.84, -13.64, 21.26], [-5.84, -15.58, 23.24], [-7.79, -13.64, 23.22], [-5.85, -13.64, 23.3], [-7.8, -15.58, 25.03], [-5.85, -13.63, 25.17], [-7.8, -11.69, 7.23], [-9.73, -13.63, 7.43], [-11.68, -15.58, 9.13], [-7.79, -13.64, 9.17], [-9.74, -11.69, 9.17], [-9.74, -13.63, 11.16], [-0.0, -0.0, 11.14], [-3.9, -13.64, 13.08], [-9.74, -15.58, 13.08], [0.0, 0.0, 13.11], [-9.74, -13.64, 14.88], [-11.69, -15.58, 15.07], [-9.74, -13.64, 17.35], [0.0, 0.0, 17.54], [-9.74, -13.64, 19.31], [-9.74, -11.69, 19.34], [-7.79, -13.64, 19.34], [-0.0, -0.0, 21.29], [-9.74, -13.64, 21.26], [-9.74, -15.58, 23.24], [-3.89, -13.63, 23.25], [-9.75, -13.64, 23.3], [-0.01, -0.01, 25.05], [-9.72, -13.63, 25.17], [-6.51, -13.85, 40.77], [-3.92, -0.48, 39.34], [-9.12, -13.85, 37.09], [-6.53, -0.49, 35.66], [-3.94, -0.5, 33.51], [-9.14, -13.85, 32.08], [-6.52, -13.86, 29.89], [-3.94, -0.51, 28.49], [-6.51, -0.49, 40.77], [-7.81, -2.71, 39.34], [-1.33, -0.49, 37.09], [-2.64, -2.72, 35.66], [-7.83, -2.72, 33.51], [-1.35, -0.5, 32.09], [-6.53, -0.49, 29.86], [-7.85, -2.72, 28.46], [-6.51, -4.94, 40.77], [-7.81, -7.16, 39.34], [-1.33, -4.95, 37.09], [-2.64, -7.17, 35.66], [-7.83, -7.18, 33.51], [-1.35, -4.95, 32.09], [-6.53, -4.93, 29.88], [-7.84, -7.17, 28.49], [-2.62, -2.71, 40.77], [-3.92, -4.94, 39.34], [-5.23, -2.72, 37.09], [-6.53, -4.94, 35.66], [-3.94, -4.95, 33.51], [-5.24, -2.72, 32.08], [-2.63, -2.74, 29.89], [-3.95, -4.96, 28.47], [-6.51, -9.39, 40.77], [-7.81, -11.62, 39.34], [-9.12, -9.4, 37.09], [-10.43, -11.62, 35.66], [-7.83, -11.63, 33.51], [-9.14, -9.4, 32.08], [-6.53, -9.39, 29.89], [-7.83, -11.63, 28.51], [-2.62, -7.17, 40.77], [-3.92, -9.39, 39.34], [-5.23, -7.17, 37.09], [-6.53, -9.4, 35.66], [-3.94, -9.4, 33.51], [-5.24, -7.17, 32.09], [-2.63, -7.19, 29.87], [-3.97, -9.4, 28.43], [-10.41, -11.62, 40.77], [-3.92, -13.84, 39.34], [-5.23, -11.63, 37.09], [-6.53, -13.85, 35.66], [-3.94, -13.86, 33.51], [-5.24, -11.63, 32.09], [-10.43, -11.63, 29.86], [-3.97, -13.86, 28.42]], "relaxed_positions_A": [[-3.9, -7.8, 7.23], [-5.84, -9.74, 7.43], [-7.79, -11.69, 9.13], [-3.9, -9.74, 9.17], [-5.85, -7.79, 9.17], [-5.84, -9.74, 11.16], [-7.79, -11.69, 11.14], [-7.79, -9.74, 13.08], [-5.84, -11.69, 13.08], [-7.79, -11.69, 13.11], [-5.84, -9.74, 14.88], [-7.79, -11.69, 15.07], [-5.84, -9.74, 17.35], [-7.79, -11.69, 17.54], [-5.84, -9.74, 19.31], [-5.84, -7.79, 19.34], [-3.9, -9.74, 19.34], [-7.79, -11.69, 21.28], [-5.84, -9.74, 21.29], [-5.84, -11.69, 23.24], [-7.79, -9.74, 23.24], [-5.84, -9.74, 23.29], [-7.79, -11.69, 24.99], [-5.84, -9.74, 25.2], [-3.9, -3.9, 7.23], [-5.84, -5.84, 7.43], [-7.79, -7.79, 9.13], [-3.9, -5.85, 9.17], [-5.85, -3.9, 9.17], [-5.84, -5.84, 11.16], [-7.79, -7.79, 11.14], [-7.79, -5.84, 13.08], [-5.84, -7.79, 13.08], [-7.79, -7.79, 13.11], [-5.84, -5.84, 14.88], [-7.79, -7.79, 15.07], [-5.84, -5.84, 17.35], [-7.79, -7.79, 17.54], [-5.84, -5.84, 19.31], [-5.84, -3.9, 19.34], [-3.9, -5.84, 19.34], [-7.79, -7.79, 21.28], [-5.84, -5.84, 21.29], [-5.84, -7.79, 23.25], [-7.79, -5.85, 23.25], [-5.84, -5.84, 23.29], [-7.79, -7.8, 24.99], [-5.84, -5.85, 25.2], [-3.9, -0.0, 7.23], [-5.84, -1.94, 7.43], [-7.79, -3.89, 9.13], [-3.9, -1.95, 9.17], [-5.85, -0.0, 9.17], [-5.84, -1.95, 11.16], [-7.79, -3.9, 11.14], [-7.79, -1.95, 13.08], [-5.84, -3.9, 13.08], [-7.79, -3.9, 13.11], [-5.84, -1.95, 14.88], [-7.79, -3.9, 15.07], [-5.84, -1.95, 17.35], [-7.79, -3.9, 17.54], [-5.84, -1.95, 19.31], [-5.84, 0.0, 19.34], [-3.9, -1.95, 19.34], [-7.79, -3.9, 21.28], [-5.84, -1.95, 21.29], [-5.84, -3.9, 23.25], [-7.79, -1.95, 23.25], [-5.85, -1.95, 23.29], [-7.79, -3.91, 25.0], [-5.84, -1.95, 25.2], [-7.8, -7.8, 7.23], [-9.73, -9.74, 7.43], [-3.89, -11.69, 9.13], [-7.79, -9.74, 9.17], [-1.95, -7.79, 9.17], [-9.74, -9.74, 11.16], [-3.9, -11.69, 11.14], [-3.9, -9.74, 13.08], [-9.74, -11.69, 13.08], [-3.9, -11.69, 13.11], [-9.74, -9.74, 14.88], [-3.9, -11.69, 15.07], [-9.74, -9.74, 17.35], [-3.9, -11.69, 17.54], [-9.74, -9.74, 19.31], [-1.95, -7.79, 19.34], [-7.79, -9.74, 19.34], [-3.9, -11.69, 21.28], [-9.74, -9.74, 21.29], [-9.74, -11.69, 23.25], [-3.89, -9.74, 23.25], [-9.74, -9.74, 23.29], [-3.89, -11.69, 25.02], [-9.74, -9.74, 25.2], [-7.8, -3.9, 7.23], [-1.94, -5.84, 7.43], [-3.89, -7.79, 9.13], [-7.79, -5.85, 9.17], [-1.95, -3.9, 9.17], [-1.94, -5.84, 11.16], [-3.9, -7.79, 11.14], [-3.9, -5.84, 13.08], [-9.74, -7.79, 13.08], [-3.9, -7.79, 13.11], [-1.95, -5.84, 14.88], [-3.9, -7.79, 15.07], [-1.95, -5.84, 17.35], [-3.9, -7.79, 17.54], [-1.95, -5.84, 19.31], [-1.95, -3.9, 19.34], [-7.79, -5.84, 19.34], [-3.9, -7.79, 21.28], [-1.95, -5.84, 21.29], [-1.95, -7.79, 23.25], [-3.89, -5.84, 23.25], [-1.95, -5.84, 23.29], [-3.89, -7.78, 25.01], [-1.94, -5.84, 25.2], [-0.0, -0.0, 7.23], [-1.94, -1.94, 7.43], [-3.89, -3.89, 9.13], [-7.79, -1.95, 9.17], [-1.95, -0.0, 9.17], [-1.94, -1.95, 11.16], [-3.9, -3.9, 11.14], [-3.9, -1.95, 13.08], [-1.95, -3.9, 13.08], [-3.9, -3.9, 13.11], [-1.95, -1.95, 14.88], [-3.9, -3.9, 15.07], [-1.95, -1.95, 17.35], [-3.9, -3.9, 17.54], [-1.95, -1.95, 19.31], [-1.95, 0.0, 19.34], [-7.79, -1.95, 19.34], [-3.9, -3.9, 21.28], [-1.95, -1.95, 21.29], [-1.94, -3.9, 23.25], [-3.89, -1.95, 23.24], [-1.95, -1.95, 23.29], [-3.9, -3.88, 25.0], [-1.95, -1.94, 25.2], [-3.9, -11.69, 7.23], [-5.84, -13.63, 7.43], [-7.79, -15.58, 9.13], [-3.9, -13.64, 9.17], [-5.85, -11.69, 9.17], [-5.84, -13.63, 11.16], [-3.9, -0.0, 11.14], [-7.79, -13.64, 13.08], [-5.84, -15.58, 13.08], [-3.9, 0.0, 13.11], [-5.84, -13.64, 14.88], [-7.79, -15.58, 15.07], [-5.84, -13.64, 17.35], [-3.9, 0.0, 17.54], [-5.84, -13.64, 19.31], [-5.84, -11.69, 19.34], [-3.9, -13.64, 19.34], [-7.79, -15.58, 21.28], [-5.84, -13.64, 21.29], [-5.84, -15.58, 23.24], [-7.79, -13.64, 23.24], [-5.84, -13.64, 23.29], [-7.79, -15.58, 24.99], [-5.84, -13.63, 25.2], [-7.8, -11.69, 7.23], [-9.73, -13.63, 7.43], [-11.68, -15.58, 9.13], [-7.79, -13.64, 9.17], [-9.74, -11.69, 9.17], [-9.74, -13.63, 11.16], [-0.0, -0.0, 11.14], [-3.9, -13.64, 13.08], [-9.74, -15.58, 13.08], [0.0, 0.0, 13.11], [-9.74, -13.64, 14.88], [-11.69, -15.58, 15.07], [-9.74, -13.64, 17.35], [0.0, 0.0, 17.54], [-9.74, -13.64, 19.31], [-9.74, -11.69, 19.34], [-7.79, -13.64, 19.34], [-0.0, -0.0, 21.28], [-9.74, -13.64, 21.29], [-9.74, -15.58, 23.25], [-3.89, -13.64, 23.25], [-9.74, -13.64, 23.29], [0.0, -0.01, 25.02], [-9.74, -13.64, 25.2], [-6.54, -13.85, 40.79], [-3.95, -0.49, 39.36], [-9.15, -13.86, 37.1], [-6.56, -0.5, 35.67], [-3.97, -0.5, 33.53], [-9.16, -13.86, 32.07], [-6.54, -13.86, 29.87], [-3.94, -0.51, 28.44], [-6.54, -0.49, 40.79], [-7.84, -2.72, 39.36], [-1.36, -0.5, 37.1], [-2.67, -2.72, 35.67], [-7.86, -2.73, 33.53], [-1.36, -0.5, 32.08], [-6.56, -0.48, 29.85], [-7.86, -2.71, 28.39], [-6.54, -4.95, 40.79], [-7.84, -7.17, 39.36], [-1.36, -4.95, 37.1], [-2.67, -7.18, 35.67], [-7.86, -7.18, 33.53], [-1.37, -4.96, 32.08], [-6.55, -4.93, 29.87], [-7.84, -7.16, 28.44], [-2.65, -2.72, 40.79], [-3.95, -4.94, 39.36], [-5.26, -2.73, 37.1], [-6.56, -4.95, 35.67], [-3.97, -4.96, 33.53], [-5.26, -2.73, 32.08], [-2.65, -2.74, 29.87], [-3.96, -4.97, 28.4], [-6.54, -9.4, 40.79], [-7.84, -11.62, 39.36], [-9.15, -9.41, 37.1], [-10.46, -11.63, 35.67], [-7.86, -11.64, 33.53], [-9.16, -9.41, 32.07], [-6.54, -9.39, 29.87], [-7.84, -11.63, 28.45], [-2.65, -7.17, 40.79], [-3.95, -9.4, 39.36], [-5.26, -7.18, 37.1], [-6.56, -9.4, 35.67], [-3.97, -9.41, 33.53], [-5.26, -7.18, 32.08], [-2.66, -7.19, 29.85], [-3.97, -9.41, 28.36], [-10.44, -11.63, 40.79], [-3.95, -13.85, 39.36], [-5.26, -11.63, 37.1], [-6.56, -13.86, 35.67], [-3.97, -13.86, 33.53], [-5.26, -11.63, 32.08], [-10.46, -11.63, 29.84], [-3.97, -13.85, 28.35]], "largest_force_eV_per_A": 0.025}, "notes_on_the_results": {"warnings": ["Sb has few states at its Fermi level, which its faces, strain or doping can therefore move, and it's calculated without spin–orbit coupling."]}, "run_times": ["structure search with the learned potential PET-MAD and D3 (248 atoms): 372 s on 16 vCPUs (AMD EPYC).", "r²SCAN+rVV10 potentials and edges of a bulk crystal in our DFT code (12 atoms): 9 s on 16 vCPUs (AMD EPYC).", "HSE06 band edges of a bulk crystal in our DFT code (12 atoms): 14 s on 16 vCPUs (AMD EPYC).", "r²SCAN+rVV10 relaxation of a slab in our DFT code, 3 runs (56 to 248 atoms): 71 to 1,425 s each on 16 vCPUs (Intel Xeon).", "r²SCAN+rVV10 single point of a slab in our DFT code (248 atoms): 1,045 s on 60 vCPUs (Intel Xeon).", "r²SCAN+rVV10 single point of a slab in our DFT code, 2 runs (56 to 192 atoms): 65 to 353 s each on 16 vCPUs (Intel Xeon)."]}